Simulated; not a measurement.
{"formula": "Gd3GaS6", "space_group": "Cmc2_1", "property": "magnetic ordering temperature, exchange couplings and magnons", "method": {"name": "r²SCAN fit to collinear orders' energies, with a classical Monte Carlo", "program": "The DFT code and UppASD 6.0.2", "known_error": "Our tests had too few crystals with such spins to give its error."}, "notes": ["These values belong to the calculated collinear order, which may well not be the real one, and another order would have others.", "The couplings are from the energies of collinear orders, with the relaxed crystal held. 22 runs were made, in cells of up to 40 atoms. The k-meshes have 12 to 24 points.", "The Curie–Weiss temperature is much rougher than an ordering temperature, and can have the wrong sign where couplings compete.", "A coupling's neighbours are the number of such pairs that an atom of its first site has, on average.", "With the same couplings, quantum spins S would have mean-field and Curie–Weiss temperatures (S + 1)/S times as large as these classical ones.", "The model leaves out the spins' dipolar energy, which matters where they order at a few kelvin.", "An element's sites are numbered as they come in the structure.", "The remaining notes are on the crystal's structure and ground state.", "The gap in r²SCAN is typically 20 to 30% too narrow, by our tests.", "r²SCAN can choose the wrong magnetic order, or give one to a crystal that really has none."], "caution": "The crystal's structure or ground state is in some doubt; see the notes after the results.", "structure": {"cell": {"a": 10.787, "b": 13.399, "c": 6.504}, "sites": [["Gd", "4a", 0, 0.0995, 0], ["Gd", "8b", 0.1849, 0.4001, 0.085], ["Ga", "4a", 0, 0.3003, 0.624], ["S", "4a", 0, 0.283, 0.2774], ["S", "4a", 0, 0.459, 0.7652], ["S", "8b", 0.1622, 0.0284, 0.292], ["S", "8b", 0.1643, 0.2344, 0.798]], "relaxed_in": "r²SCAN", "starting_structure": "a guess, made by putting other elements into another crystal's structure, and relaxing or resizing it with learned potentials"}, "values": {"neel_temperature_K": null, "mean_field_temperature_K": null, "curie_weiss_temperature_K": -6.9, "model_keeps_the_order": null, "magnon_bandwidth_meV": null, "mean_spins_with_what_they_induce_μB": {"Gd1": 7.0, "Gd2": 7.0}, "chief_couplings": [{"pair": "Gd2–Gd2", "distance_Å": 3.99, "neighbours": 1, "spins": "parallel", "J_meV": -0.22}, {"pair": "Gd2–Gd2", "distance_Å": 4.21, "neighbours": 2, "spins": "opposed", "J_meV": -0.2}, {"pair": "Gd2–Gd2", "distance_Å": 5.36, "neighbours": 2, "spins": "opposed", "J_meV": -0.03}, {"pair": "Gd2–Gd2", "distance_Å": 5.8, "neighbours": 2, "spins": "opposed", "J_meV": -0.3}, {"pair": "Gd2–Gd2", "distance_Å": 6.8, "neighbours": 1, "spins": "parallel", "J_meV": -0.05}, {"pair": "Gd2–Gd2", "distance_Å": 7.47, "neighbours": 2, "spins": "opposed", "J_meV": -0.02}, {"pair": "Gd1–Gd1", "distance_Å": 4.21, "neighbours": 2, "spins": "opposed", "J_meV": -0.33}, {"pair": "Gd1–Gd2", "distance_Å": 4.34, "neighbours": 2, "spins": "parallel", "J_meV": -0.17}, {"pair": "Gd1–Gd2", "distance_Å": 4.36, "neighbours": 2, "spins": "opposed", "J_meV": -0.16}, {"pair": "Gd1–Gd2", "distance_Å": 4.53, "neighbours": 2, "spins": "opposed", "J_meV": -0.16}]}, "ground_state": {"method": "r²SCAN", "program": "dft", "energy_above_hull_meV_per_atom": 0, "magnetic_order": "antiferromagnetic", "kind_of_order_is_decided_in_this_method": false}, "notes_on_the_results": {"notes": ["They are fitted to E = −Σ J e·e over pairs of unit vectors, so a positive J favours parallel spins. There are 16 couplings, out to 7.5 Å, which take in those of longer bonds. Of the couplings, 6 are too small to tell from none, and taken as none. The fit has no separate term for 2 bonds within that reach, the shortest at 7.47 Å, so their couplings are either missing or taken in by others. The fit misses the energies by 0.02 meV per spin, where those energies span 1.4 meV per spin.", "All of one atom's couplings add up to: Gd1 +0.97, Gd2 +0.96 meV. In such a sum each counts as positive where it favours this order. In the model, parallel spins lie 1.4 meV per spin above this order, with the structure held.", "Cooled in UppASD, the model ends in a spiral or canted state, 0.01 meV per spin below this order. That gain is 2.6% of the cooled state's energy. In that state the Gd1–Gd2 pairs at 4.34 Å that are parallel in this order have a mean cosine of +0.32, and the Gd1–Gd2 pairs at 4.36 Å that are opposed in this order have a mean cosine of −0.32. The gain is under twice what the fit misses its own energies by, so it doesn't show which state is really lower.", "In a classical Monte Carlo (UppASD) the cooled state orders at 2.1 K, against 3.8 K in mean field. Since that state isn't the collinear order that was calculated, neither of its temperatures is given as a value.", "The remaining notes are on the crystal's structure and ground state.", "The magnetic order is undecided, since the lowest states are too close to rank with confidence.", "The gap depends on the order: in r²SCAN and on the same k-points, another state, with a net moment of 7.0 μB per formula unit, has a gap that is 0.06 eV narrower."]}, "run_times": {"this_property": ["r²SCAN single point, 7 runs (20 atoms, 24 k-points, spin-polarised): 53 to 76 s each on 4 vCPUs (Intel Xeon), summing to 7.7 min.", "r²SCAN single point, 15 runs (spin-polarised): from 10 s to 41 s (both of those: 40 atoms, 12 k-points) on 16 vCPUs, summing to 6.4 min.", "UppASD, classical Heisenberg Monte Carlo temperature scan with the model's ground state (6 spins and 34 couplings per cell, supercells of some thousands of spins): 46 s on 16 vCPUs (AMD EPYC).", "Together these used 2.4 vCPU-hours."]}}